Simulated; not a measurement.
{"series": "Thermal ALD from Mo(N(CH3)2)4 and SiH2I2", "what_changes": "the film or its face", "about": "These values are gathered from the members' own records, and the series may have further members that aren't given here. A pair of members is compared in the methods that have both. The methods disagree on it if two put it in opposite orders, each by more than any stated margin, and it's otherwise too close to tell if one is within that margin. Signs are counted likewise. A percentage is null where the mean size is within the margin. Agreement between methods doesn't show that they're right.", "quantities": [{"quantity": "the lowest temperature at which the precursor by itself goes on depositing its metal, or a carbide, nitride, oxide or phosphide of it, in K", "methods_and_checks": ["Our own mean-field simulations of thermal ALD on one face of the film, every 25 °C from 50 to 650 °C, with rate constants from plane-wave DFT: rev-vdW-DF2's structures and vibrations, and each functional's single points. Doses are 10 Pa of the precursor for 2 s and 100 Pa of each co-reactant for 10 s. optB88-vdW is close kin to rev-vdW-DF2, and RPBE has no dispersion, which can give a molecule a false barrier to landing. The model has only the film's own surface and buries free carbon only where a quantity says so, so it can miss the decomposition that ends a real window. It assumes that by-products never return, so that an uphill cycle can run, that a dose of Si or B limits itself, and that just one layer of a compound film can react in a cycle, and mixes freely. It also assumes that H and a co-reactant's own species don't crowd the precursor's, though in DFT's layers they do. Many windows rest on that, so a note gives rev-vdW-DF2's value with shared crowding where it differs. Each cycle has its own list of steps, whose choice can change a carbon-bearing precursor's growth hundreds of times, and decide whether there is any. A full layer can jam, since a step's products need their whole size in it, which can give a false lack of growth. Growth can be very sensitive to those sizes: making one residue 7% smaller cut one cycle's a hundredfold, and giving fragments that differ only in H their own sizes, in place of one, moved some onsets by over 200 K, in several functionals alike. Growth counts as the film's where it's near its composition, the precursor doesn't go on depositing with its residues, and no one foreign solid stays favoured, with over one atom a nm² of its foreign elements on the face, through all the doses (in unlimited growth, the precursor's) of the last cycle, or of most of the last ones where they swing. One usually is after some dose, so a real film may be impure. Growth doesn't count as self-limited where a longer dose of the precursor, or of a co-reactant with Al or Zn, was found to raise the deposit steeply, to several layers. All four functionals put every checked deposition from a halide, a carbonyl or RuO4 too far uphill, by about half of its enthalpy's mean size, so a lack of growth, or etching, may be false even where they agree. This model missed our pass mark against published processes (70% of each outcome right, and temperatures within 50 K, better than guessing their median and 75% in order). So did an earlier version, whose cases guided its changes. It ran at its own doses, on flat faces, and is fitted to no case, but wasn't built blind to any. Growth counted, self-limited or not, at any temperature that the paper tried, unless one foreign solid stayed favoured. The figures are rev-vdW-DF2's. Its new cases are too few for a pass. Of 6 processes that grew the metal, it grew it in 3, but all of those are just old cases with one more dose. In 6 that grew an oxide or a nitride, it grew no metal, but nothing else either. For 7 precursors, its temperatures of decomposition were a mean 219 K from the published ones (42% of the absolute temperature; +162 K with its sign), or 120 K (23%; +40 K) if their carbon can become graphite, against 85 K for guessing their median. Many of the published ones are only upper bounds, and one is disputed. On the old cases, which are no test of the changes, it grew the metal in 19 of the 24 that did (RPBE in 4, and rev-vdW-DF2 in 2 if every adsorbate crowds every other), and wrongly in 3 of the 11 that didn't. It was off by 78 K (16%; +58 K) in 18 lowest reported temperatures of growth, against 47 K for guessing, and by 267 K (50%; +255 K) in 8 of decomposition, or 126 K (24%; +37 K) with graphite, against 86 K. Temperatures outside 50 to 650 °C count as those ends, and without graphite 9 of the 15 precursors didn't decompose below 650 °C. Most of the processes that grew the metal burn the ligands of Ru, Rh or Ir, and none confirms the model's growth from a chloride, or of a silicide or an aluminide. The model also missed our pass mark on published processes for Co, Cu, Ni, Pt, W and four nitrides, with no silicide or aluminide among them. They were listed beforehand, but the model was then changed after runs on closely related cycles, and a few weren't calculated. In rev-vdW-DF2 it grew the metal in 13 of 15 that did (7 if every adsorbate crowds every other, and 4 in RPBE), though two of those were only a Cu precursor's own decomposition. The count stayed at 13 until more of nitrogen's steps were added, which made it 14, but that came after these results had been seen, so the gain is no test. It grew the metal in just 2 of 12 more that had been set aside as poorer tests. It grew a conducting nitride in 2 of 10 that did, and only from 450 °C. Of 28 that gave an oxide, another nitride or nothing, it wrongly grew the conductor in 11 (4 with that crowding), and nothing in 14. With O₂ or O₃ as the only co-reactant, all 12 processes of Co, Cu, Ni and W really gave oxides, but it gave the metal in 7. It was off by a mean 122 K (23% of the absolute temperature; +89 K with its sign) in 11 lowest reported temperatures of growth, most of all on the nitrides, against 79 K for guessing their median. In 11 temperatures of decomposition, many only bounds and none on Cu or Ni, it was off by 264 K (51%; +264 K), or 135 K (26%; +84 K) with graphite, against 66 K. Those figures count as 650 °C the 2 that didn't grow below that, and the 7 that didn't decompose (1 with graphite)."], "members": [{"member": "Mo₃Si(110)", "note": "No temperature can be given in RPBE. Any metal from the precursor by itself grows at this compound face's rates, though it would soon cover the face, so such growth may be false. The precursor's carbon has no sink in the model's main runs, so any that stays shuts the face, and limits the growth by assumption. A lack of deposition by the precursor alone, or a window's upper end, is therefore no sign that it's stable. In the other limit, if its carbon can also become graphite with no barrier, which may be too easy, the precursor alone first goes on depositing at 100 °C in rev-vdW-DF2. Only bare C atoms and chains become graphite, so any other fragments can jam the face, and delay that by over 100 K.", "rev-vdW-DF2": 398.0, "r²SCAN+rVV10": 473.0, "optB88-vdW": 448.0}, {"member": "Mo₅Si₃(110)", "note": "No temperature can be given in RPBE. Any metal from the precursor by itself grows at this compound face's rates, though it would soon cover the face, so such growth may be false. The precursor's carbon has no sink in the model's main runs, so any that stays shuts the face, and limits the growth by assumption. A lack of deposition by the precursor alone, or a window's upper end, is therefore no sign that it's stable. In the other limit, if its carbon can also become graphite with no barrier, which may be too easy, the precursor alone first goes on depositing at 200 °C in rev-vdW-DF2. Only bare C atoms and chains become graphite, so any other fragments can jam the face, and delay that by over 100 K.", "rev-vdW-DF2": 473.0, "r²SCAN+rVV10": 498.0, "optB88-vdW": 473.0}, {"member": "hexagonal MoSi₂(10-11)", "note": "No temperature can be given in RPBE. Perhaps lower in rev-vdW-DF2 and optB88-vdW. Any metal from the precursor by itself grows at this compound face's rates, though it would soon cover the face, so such growth may be false. The precursor's carbon has no sink in the model's main runs, so any that stays shuts the face, and limits the growth by assumption. A lack of deposition by the precursor alone, or a window's upper end, is therefore no sign that it's stable. In the other limit, if its carbon can also become graphite with no barrier, which may be too easy, the precursor alone first goes on depositing at 50 °C in rev-vdW-DF2. Only bare C atoms and chains become graphite, so any other fragments can jam the face, and delay that by over 100 K. Near or below the simulated amounts of N*, DFT's layers rebuild the face or react, so their saturation is unsure, and a real face may go on reacting.", "rev-vdW-DF2": 323.0, "r²SCAN+rVV10": 348.0, "optB88-vdW": 323.0}, {"member": "tetragonal MoSi₂(110)", "note": "No temperature can be given in RPBE. Any metal from the precursor by itself grows at this compound face's rates, though it would soon cover the face, so such growth may be false. The precursor's carbon has no sink in the model's main runs, so any that stays shuts the face, and limits the growth by assumption. A lack of deposition by the precursor alone, or a window's upper end, is therefore no sign that it's stable. In the other limit, if its carbon can also become graphite with no barrier, which may be too easy, the precursor alone first goes on depositing at 225 °C in rev-vdW-DF2. Only bare C atoms and chains become graphite, so any other fragments can jam the face, and delay that by over 100 K.", "rev-vdW-DF2": 498.0, "r²SCAN+rVV10": 523.0, "optB88-vdW": 473.0}, {"member": "tetragonal MoSi₂(112)", "note": "No temperature can be given in RPBE. Any metal from the precursor by itself grows at this compound face's rates, though it would soon cover the face, so such growth may be false. The precursor's carbon has no sink in the model's main runs, so any that stays shuts the face, and limits the growth by assumption. A lack of deposition by the precursor alone, or a window's upper end, is therefore no sign that it's stable. In the other limit, if its carbon can also become graphite with no barrier, which may be too easy, the precursor alone first goes on depositing at 175 °C in rev-vdW-DF2. Only bare C atoms and chains become graphite, so any other fragments can jam the face, and delay that by over 100 K.", "rev-vdW-DF2": 448.0, "r²SCAN+rVV10": 498.0, "optB88-vdW": 448.0}], "agreement": {"margin": 25.0, "all methods": {"on_each_member's_sign": {"agree": 5, "disagree": 0}, "on_each_pair's_order": {"agree": 4, "disagree": 0, "too_close_to_tell": 6}}, "r²SCAN+rVV10 against rev-vdW-DF2": {"on_each_member's_sign": {"agree": 5, "disagree": 0}, "on_each_pair's_order": {"agree": 5, "disagree": 0, "too_close_to_tell": 5}, "mean_difference": 40.0, "mean_absolute_difference_as_percent_of_the_mean_size": 9.3, "mean_absolute_difference_in_changes_between_members_as_percent_of_their_mean_size": 29.4}, "optB88-vdW against rev-vdW-DF2": {"on_each_member's_sign": {"agree": 5, "disagree": 0}, "on_each_pair's_order": {"agree": 4, "disagree": 0, "too_close_to_tell": 6}, "mean_difference": 5.0, "mean_absolute_difference_as_percent_of_the_mean_size": 3.5, "mean_absolute_difference_in_changes_between_members_as_percent_of_their_mean_size": 35.3}}}, {"quantity": "the lowest temperature at which one dose of the precursor by itself leaves a C atom a nm² in broken ligands, in K", "methods_and_checks": ["Our own mean-field simulations of thermal ALD on one face of the film, every 25 °C from 50 to 650 °C, with rate constants from plane-wave DFT: rev-vdW-DF2's structures and vibrations, and each functional's single points. Doses are 10 Pa of the precursor for 2 s and 100 Pa of each co-reactant for 10 s. optB88-vdW is close kin to rev-vdW-DF2, and RPBE has no dispersion, which can give a molecule a false barrier to landing. The model has only the film's own surface and buries free carbon only where a quantity says so, so it can miss the decomposition that ends a real window. It assumes that by-products never return, so that an uphill cycle can run, that a dose of Si or B limits itself, and that just one layer of a compound film can react in a cycle, and mixes freely. It also assumes that H and a co-reactant's own species don't crowd the precursor's, though in DFT's layers they do. Many windows rest on that, so a note gives rev-vdW-DF2's value with shared crowding where it differs. Each cycle has its own list of steps, whose choice can change a carbon-bearing precursor's growth hundreds of times, and decide whether there is any. A full layer can jam, since a step's products need their whole size in it, which can give a false lack of growth. Growth can be very sensitive to those sizes: making one residue 7% smaller cut one cycle's a hundredfold, and giving fragments that differ only in H their own sizes, in place of one, moved some onsets by over 200 K, in several functionals alike. Growth counts as the film's where it's near its composition, the precursor doesn't go on depositing with its residues, and no one foreign solid stays favoured, with over one atom a nm² of its foreign elements on the face, through all the doses (in unlimited growth, the precursor's) of the last cycle, or of most of the last ones where they swing. One usually is after some dose, so a real film may be impure. Growth doesn't count as self-limited where a longer dose of the precursor, or of a co-reactant with Al or Zn, was found to raise the deposit steeply, to several layers. All four functionals put every checked deposition from a halide, a carbonyl or RuO4 too far uphill, by about half of its enthalpy's mean size, so a lack of growth, or etching, may be false even where they agree. This model missed our pass mark against published processes (70% of each outcome right, and temperatures within 50 K, better than guessing their median and 75% in order). So did an earlier version, whose cases guided its changes. It ran at its own doses, on flat faces, and is fitted to no case, but wasn't built blind to any. Growth counted, self-limited or not, at any temperature that the paper tried, unless one foreign solid stayed favoured. The figures are rev-vdW-DF2's. Its new cases are too few for a pass. Of 6 processes that grew the metal, it grew it in 3, but all of those are just old cases with one more dose. In 6 that grew an oxide or a nitride, it grew no metal, but nothing else either. For 7 precursors, its temperatures of decomposition were a mean 219 K from the published ones (42% of the absolute temperature; +162 K with its sign), or 120 K (23%; +40 K) if their carbon can become graphite, against 85 K for guessing their median. Many of the published ones are only upper bounds, and one is disputed. On the old cases, which are no test of the changes, it grew the metal in 19 of the 24 that did (RPBE in 4, and rev-vdW-DF2 in 2 if every adsorbate crowds every other), and wrongly in 3 of the 11 that didn't. It was off by 78 K (16%; +58 K) in 18 lowest reported temperatures of growth, against 47 K for guessing, and by 267 K (50%; +255 K) in 8 of decomposition, or 126 K (24%; +37 K) with graphite, against 86 K. Temperatures outside 50 to 650 °C count as those ends, and without graphite 9 of the 15 precursors didn't decompose below 650 °C. Most of the processes that grew the metal burn the ligands of Ru, Rh or Ir, and none confirms the model's growth from a chloride, or of a silicide or an aluminide. The model also missed our pass mark on published processes for Co, Cu, Ni, Pt, W and four nitrides, with no silicide or aluminide among them. They were listed beforehand, but the model was then changed after runs on closely related cycles, and a few weren't calculated. In rev-vdW-DF2 it grew the metal in 13 of 15 that did (7 if every adsorbate crowds every other, and 4 in RPBE), though two of those were only a Cu precursor's own decomposition. The count stayed at 13 until more of nitrogen's steps were added, which made it 14, but that came after these results had been seen, so the gain is no test. It grew the metal in just 2 of 12 more that had been set aside as poorer tests. It grew a conducting nitride in 2 of 10 that did, and only from 450 °C. Of 28 that gave an oxide, another nitride or nothing, it wrongly grew the conductor in 11 (4 with that crowding), and nothing in 14. With O₂ or O₃ as the only co-reactant, all 12 processes of Co, Cu, Ni and W really gave oxides, but it gave the metal in 7. It was off by a mean 122 K (23% of the absolute temperature; +89 K with its sign) in 11 lowest reported temperatures of growth, most of all on the nitrides, against 79 K for guessing their median. In 11 temperatures of decomposition, many only bounds and none on Cu or Ni, it was off by 264 K (51%; +264 K), or 135 K (26%; +84 K) with graphite, against 66 K. Those figures count as 650 °C the 2 that didn't grow below that, and the 7 that didn't decompose (1 with graphite)."], "members": [{"member": "Mo₃Si(110)", "note": "None up to 923 K in RPBE. Perhaps lower in rev-vdW-DF2, r²SCAN+rVV10 and optB88-vdW. Any metal from the precursor by itself grows at this compound face's rates, though it would soon cover the face, so such growth may be false. The precursor's carbon has no sink in the model's main runs, so any that stays shuts the face, and limits the growth by assumption. A lack of deposition by the precursor alone, or a window's upper end, is therefore no sign that it's stable. In the other limit, if its carbon can also become graphite with no barrier, which may be too easy, the precursor alone first goes on depositing at 100 °C in rev-vdW-DF2. Only bare C atoms and chains become graphite, so any other fragments can jam the face, and delay that by over 100 K.", "r²SCAN+rVV10": 323.0, "optB88-vdW": 323.0}, {"member": "Mo₅Si₃(110)", "note": "None up to 923 K in RPBE. Perhaps lower in rev-vdW-DF2, r²SCAN+rVV10 and optB88-vdW. Any metal from the precursor by itself grows at this compound face's rates, though it would soon cover the face, so such growth may be false. The precursor's carbon has no sink in the model's main runs, so any that stays shuts the face, and limits the growth by assumption. A lack of deposition by the precursor alone, or a window's upper end, is therefore no sign that it's stable. In the other limit, if its carbon can also become graphite with no barrier, which may be too easy, the precursor alone first goes on depositing at 200 °C in rev-vdW-DF2. Only bare C atoms and chains become graphite, so any other fragments can jam the face, and delay that by over 100 K.", "r²SCAN+rVV10": 323.0, "optB88-vdW": 323.0}, {"member": "hexagonal MoSi₂(10-11)", "note": "None up to 923 K in RPBE. Perhaps lower in rev-vdW-DF2, r²SCAN+rVV10 and optB88-vdW. With shared crowding, none. Any metal from the precursor by itself grows at this compound face's rates, though it would soon cover the face, so such growth may be false. The precursor's carbon has no sink in the model's main runs, so any that stays shuts the face, and limits the growth by assumption. A lack of deposition by the precursor alone, or a window's upper end, is therefore no sign that it's stable. In the other limit, if its carbon can also become graphite with no barrier, which may be too easy, the precursor alone first goes on depositing at 50 °C in rev-vdW-DF2. Only bare C atoms and chains become graphite, so any other fragments can jam the face, and delay that by over 100 K. Near or below the simulated amounts of N*, DFT's layers rebuild the face or react, so their saturation is unsure, and a real face may go on reacting.", "r²SCAN+rVV10": 323.0, "optB88-vdW": 323.0}, {"member": "tetragonal MoSi₂(110)", "note": "None up to 923 K in RPBE. Perhaps lower in rev-vdW-DF2, r²SCAN+rVV10 and optB88-vdW. Any metal from the precursor by itself grows at this compound face's rates, though it would soon cover the face, so such growth may be false. The precursor's carbon has no sink in the model's main runs, so any that stays shuts the face, and limits the growth by assumption. A lack of deposition by the precursor alone, or a window's upper end, is therefore no sign that it's stable. In the other limit, if its carbon can also become graphite with no barrier, which may be too easy, the precursor alone first goes on depositing at 225 °C in rev-vdW-DF2. Only bare C atoms and chains become graphite, so any other fragments can jam the face, and delay that by over 100 K.", "r²SCAN+rVV10": 323.0, "optB88-vdW": 323.0}, {"member": "tetragonal MoSi₂(112)", "note": "None up to 923 K in RPBE. Perhaps lower in rev-vdW-DF2, r²SCAN+rVV10 and optB88-vdW. With shared crowding, none. Any metal from the precursor by itself grows at this compound face's rates, though it would soon cover the face, so such growth may be false. The precursor's carbon has no sink in the model's main runs, so any that stays shuts the face, and limits the growth by assumption. A lack of deposition by the precursor alone, or a window's upper end, is therefore no sign that it's stable. In the other limit, if its carbon can also become graphite with no barrier, which may be too easy, the precursor alone first goes on depositing at 175 °C in rev-vdW-DF2. Only bare C atoms and chains become graphite, so any other fragments can jam the face, and delay that by over 100 K.", "r²SCAN+rVV10": 323.0, "optB88-vdW": 323.0}]}, {"quantity": "the lowest temperature at which the precursor by itself goes on depositing if its carbon can also become graphite with no barrier, in K", "methods_and_checks": ["Our own mean-field simulations of thermal ALD on one face of the film, every 25 °C from 50 to 650 °C, with rate constants from plane-wave DFT: rev-vdW-DF2's structures and vibrations, and each functional's single points. Doses are 10 Pa of the precursor for 2 s and 100 Pa of each co-reactant for 10 s. optB88-vdW is close kin to rev-vdW-DF2, and RPBE has no dispersion, which can give a molecule a false barrier to landing. The model has only the film's own surface and buries free carbon only where a quantity says so, so it can miss the decomposition that ends a real window. It assumes that by-products never return, so that an uphill cycle can run, that a dose of Si or B limits itself, and that just one layer of a compound film can react in a cycle, and mixes freely. It also assumes that H and a co-reactant's own species don't crowd the precursor's, though in DFT's layers they do. Many windows rest on that, so a note gives rev-vdW-DF2's value with shared crowding where it differs. Each cycle has its own list of steps, whose choice can change a carbon-bearing precursor's growth hundreds of times, and decide whether there is any. A full layer can jam, since a step's products need their whole size in it, which can give a false lack of growth. Growth can be very sensitive to those sizes: making one residue 7% smaller cut one cycle's a hundredfold, and giving fragments that differ only in H their own sizes, in place of one, moved some onsets by over 200 K, in several functionals alike. Growth counts as the film's where it's near its composition, the precursor doesn't go on depositing with its residues, and no one foreign solid stays favoured, with over one atom a nm² of its foreign elements on the face, through all the doses (in unlimited growth, the precursor's) of the last cycle, or of most of the last ones where they swing. One usually is after some dose, so a real film may be impure. Growth doesn't count as self-limited where a longer dose of the precursor, or of a co-reactant with Al or Zn, was found to raise the deposit steeply, to several layers. All four functionals put every checked deposition from a halide, a carbonyl or RuO4 too far uphill, by about half of its enthalpy's mean size, so a lack of growth, or etching, may be false even where they agree. This model missed our pass mark against published processes (70% of each outcome right, and temperatures within 50 K, better than guessing their median and 75% in order). So did an earlier version, whose cases guided its changes. It ran at its own doses, on flat faces, and is fitted to no case, but wasn't built blind to any. Growth counted, self-limited or not, at any temperature that the paper tried, unless one foreign solid stayed favoured. The figures are rev-vdW-DF2's. Its new cases are too few for a pass. Of 6 processes that grew the metal, it grew it in 3, but all of those are just old cases with one more dose. In 6 that grew an oxide or a nitride, it grew no metal, but nothing else either. For 7 precursors, its temperatures of decomposition were a mean 219 K from the published ones (42% of the absolute temperature; +162 K with its sign), or 120 K (23%; +40 K) if their carbon can become graphite, against 85 K for guessing their median. Many of the published ones are only upper bounds, and one is disputed. On the old cases, which are no test of the changes, it grew the metal in 19 of the 24 that did (RPBE in 4, and rev-vdW-DF2 in 2 if every adsorbate crowds every other), and wrongly in 3 of the 11 that didn't. It was off by 78 K (16%; +58 K) in 18 lowest reported temperatures of growth, against 47 K for guessing, and by 267 K (50%; +255 K) in 8 of decomposition, or 126 K (24%; +37 K) with graphite, against 86 K. Temperatures outside 50 to 650 °C count as those ends, and without graphite 9 of the 15 precursors didn't decompose below 650 °C. Most of the processes that grew the metal burn the ligands of Ru, Rh or Ir, and none confirms the model's growth from a chloride, or of a silicide or an aluminide. The model also missed our pass mark on published processes for Co, Cu, Ni, Pt, W and four nitrides, with no silicide or aluminide among them. They were listed beforehand, but the model was then changed after runs on closely related cycles, and a few weren't calculated. In rev-vdW-DF2 it grew the metal in 13 of 15 that did (7 if every adsorbate crowds every other, and 4 in RPBE), though two of those were only a Cu precursor's own decomposition. The count stayed at 13 until more of nitrogen's steps were added, which made it 14, but that came after these results had been seen, so the gain is no test. It grew the metal in just 2 of 12 more that had been set aside as poorer tests. It grew a conducting nitride in 2 of 10 that did, and only from 450 °C. Of 28 that gave an oxide, another nitride or nothing, it wrongly grew the conductor in 11 (4 with that crowding), and nothing in 14. With O₂ or O₃ as the only co-reactant, all 12 processes of Co, Cu, Ni and W really gave oxides, but it gave the metal in 7. It was off by a mean 122 K (23% of the absolute temperature; +89 K with its sign) in 11 lowest reported temperatures of growth, most of all on the nitrides, against 79 K for guessing their median. In 11 temperatures of decomposition, many only bounds and none on Cu or Ni, it was off by 264 K (51%; +264 K), or 135 K (26%; +84 K) with graphite, against 66 K. Those figures count as 650 °C the 2 that didn't grow below that, and the 7 that didn't decompose (1 with graphite)."], "members": [{"member": "Mo₃Si(110)", "note": "No temperature can be given in RPBE. With shared crowding, 423 K. Any metal from the precursor by itself grows at this compound face's rates, though it would soon cover the face, so such growth may be false. The precursor's carbon has no sink in the model's main runs, so any that stays shuts the face, and limits the growth by assumption. A lack of deposition by the precursor alone, or a window's upper end, is therefore no sign that it's stable. In the other limit, if its carbon can also become graphite with no barrier, which may be too easy, the precursor alone first goes on depositing at 100 °C in rev-vdW-DF2. Only bare C atoms and chains become graphite, so any other fragments can jam the face, and delay that by over 100 K.", "r²SCAN+rVV10": 448.0}, {"member": "Mo₅Si₃(110)", "note": "No temperature can be given in RPBE. Any metal from the precursor by itself grows at this compound face's rates, though it would soon cover the face, so such growth may be false. The precursor's carbon has no sink in the model's main runs, so any that stays shuts the face, and limits the growth by assumption. A lack of deposition by the precursor alone, or a window's upper end, is therefore no sign that it's stable. In the other limit, if its carbon can also become graphite with no barrier, which may be too easy, the precursor alone first goes on depositing at 200 °C in rev-vdW-DF2. Only bare C atoms and chains become graphite, so any other fragments can jam the face, and delay that by over 100 K.", "rev-vdW-DF2": 473.0, "r²SCAN+rVV10": 498.0, "optB88-vdW": 473.0}, {"member": "hexagonal MoSi₂(10-11)", "note": "No temperature can be given in RPBE. Perhaps lower in rev-vdW-DF2 and optB88-vdW. Any metal from the precursor by itself grows at this compound face's rates, though it would soon cover the face, so such growth may be false. The precursor's carbon has no sink in the model's main runs, so any that stays shuts the face, and limits the growth by assumption. A lack of deposition by the precursor alone, or a window's upper end, is therefore no sign that it's stable. In the other limit, if its carbon can also become graphite with no barrier, which may be too easy, the precursor alone first goes on depositing at 50 °C in rev-vdW-DF2. Only bare C atoms and chains become graphite, so any other fragments can jam the face, and delay that by over 100 K. Near or below the simulated amounts of N*, DFT's layers rebuild the face or react, so their saturation is unsure, and a real face may go on reacting.", "rev-vdW-DF2": 323.0, "r²SCAN+rVV10": 348.0, "optB88-vdW": 323.0}, {"member": "tetragonal MoSi₂(110)", "note": "No temperature can be given in RPBE. Any metal from the precursor by itself grows at this compound face's rates, though it would soon cover the face, so such growth may be false. The precursor's carbon has no sink in the model's main runs, so any that stays shuts the face, and limits the growth by assumption. A lack of deposition by the precursor alone, or a window's upper end, is therefore no sign that it's stable. In the other limit, if its carbon can also become graphite with no barrier, which may be too easy, the precursor alone first goes on depositing at 225 °C in rev-vdW-DF2. Only bare C atoms and chains become graphite, so any other fragments can jam the face, and delay that by over 100 K.", "rev-vdW-DF2": 498.0, "r²SCAN+rVV10": 523.0, "optB88-vdW": 473.0}, {"member": "tetragonal MoSi₂(112)", "note": "No temperature can be given in RPBE. Any metal from the precursor by itself grows at this compound face's rates, though it would soon cover the face, so such growth may be false. The precursor's carbon has no sink in the model's main runs, so any that stays shuts the face, and limits the growth by assumption. A lack of deposition by the precursor alone, or a window's upper end, is therefore no sign that it's stable. In the other limit, if its carbon can also become graphite with no barrier, which may be too easy, the precursor alone first goes on depositing at 175 °C in rev-vdW-DF2. Only bare C atoms and chains become graphite, so any other fragments can jam the face, and delay that by over 100 K.", "rev-vdW-DF2": 448.0, "r²SCAN+rVV10": 498.0, "optB88-vdW": 448.0}]}, {"quantity": "the width of the film's window of self-limited growth up to 400 °C, in K (25 for each temperature in it)", "methods_and_checks": ["Our own mean-field simulations of thermal ALD on one face of the film, every 25 °C from 50 to 650 °C, with rate constants from plane-wave DFT: rev-vdW-DF2's structures and vibrations, and each functional's single points. Doses are 10 Pa of the precursor for 2 s and 100 Pa of each co-reactant for 10 s. optB88-vdW is close kin to rev-vdW-DF2, and RPBE has no dispersion, which can give a molecule a false barrier to landing. The model has only the film's own surface and buries free carbon only where a quantity says so, so it can miss the decomposition that ends a real window. It assumes that by-products never return, so that an uphill cycle can run, that a dose of Si or B limits itself, and that just one layer of a compound film can react in a cycle, and mixes freely. It also assumes that H and a co-reactant's own species don't crowd the precursor's, though in DFT's layers they do. Many windows rest on that, so a note gives rev-vdW-DF2's value with shared crowding where it differs. Each cycle has its own list of steps, whose choice can change a carbon-bearing precursor's growth hundreds of times, and decide whether there is any. A full layer can jam, since a step's products need their whole size in it, which can give a false lack of growth. Growth can be very sensitive to those sizes: making one residue 7% smaller cut one cycle's a hundredfold, and giving fragments that differ only in H their own sizes, in place of one, moved some onsets by over 200 K, in several functionals alike. Growth counts as the film's where it's near its composition, the precursor doesn't go on depositing with its residues, and no one foreign solid stays favoured, with over one atom a nm² of its foreign elements on the face, through all the doses (in unlimited growth, the precursor's) of the last cycle, or of most of the last ones where they swing. One usually is after some dose, so a real film may be impure. Growth doesn't count as self-limited where a longer dose of the precursor, or of a co-reactant with Al or Zn, was found to raise the deposit steeply, to several layers. All four functionals put every checked deposition from a halide, a carbonyl or RuO4 too far uphill, by about half of its enthalpy's mean size, so a lack of growth, or etching, may be false even where they agree. This model missed our pass mark against published processes (70% of each outcome right, and temperatures within 50 K, better than guessing their median and 75% in order). So did an earlier version, whose cases guided its changes. It ran at its own doses, on flat faces, and is fitted to no case, but wasn't built blind to any. Growth counted, self-limited or not, at any temperature that the paper tried, unless one foreign solid stayed favoured. The figures are rev-vdW-DF2's. Its new cases are too few for a pass. Of 6 processes that grew the metal, it grew it in 3, but all of those are just old cases with one more dose. In 6 that grew an oxide or a nitride, it grew no metal, but nothing else either. For 7 precursors, its temperatures of decomposition were a mean 219 K from the published ones (42% of the absolute temperature; +162 K with its sign), or 120 K (23%; +40 K) if their carbon can become graphite, against 85 K for guessing their median. Many of the published ones are only upper bounds, and one is disputed. On the old cases, which are no test of the changes, it grew the metal in 19 of the 24 that did (RPBE in 4, and rev-vdW-DF2 in 2 if every adsorbate crowds every other), and wrongly in 3 of the 11 that didn't. It was off by 78 K (16%; +58 K) in 18 lowest reported temperatures of growth, against 47 K for guessing, and by 267 K (50%; +255 K) in 8 of decomposition, or 126 K (24%; +37 K) with graphite, against 86 K. Temperatures outside 50 to 650 °C count as those ends, and without graphite 9 of the 15 precursors didn't decompose below 650 °C. Most of the processes that grew the metal burn the ligands of Ru, Rh or Ir, and none confirms the model's growth from a chloride, or of a silicide or an aluminide. The model also missed our pass mark on published processes for Co, Cu, Ni, Pt, W and four nitrides, with no silicide or aluminide among them. They were listed beforehand, but the model was then changed after runs on closely related cycles, and a few weren't calculated. In rev-vdW-DF2 it grew the metal in 13 of 15 that did (7 if every adsorbate crowds every other, and 4 in RPBE), though two of those were only a Cu precursor's own decomposition. The count stayed at 13 until more of nitrogen's steps were added, which made it 14, but that came after these results had been seen, so the gain is no test. It grew the metal in just 2 of 12 more that had been set aside as poorer tests. It grew a conducting nitride in 2 of 10 that did, and only from 450 °C. Of 28 that gave an oxide, another nitride or nothing, it wrongly grew the conductor in 11 (4 with that crowding), and nothing in 14. With O₂ or O₃ as the only co-reactant, all 12 processes of Co, Cu, Ni and W really gave oxides, but it gave the metal in 7. It was off by a mean 122 K (23% of the absolute temperature; +89 K with its sign) in 11 lowest reported temperatures of growth, most of all on the nitrides, against 79 K for guessing their median. In 11 temperatures of decomposition, many only bounds and none on Cu or Ni, it was off by 264 K (51%; +264 K), or 135 K (26%; +84 K) with graphite, against 66 K. Those figures count as 650 °C the 2 that didn't grow below that, and the 7 that didn't decompose (1 with graphite)."], "members": [{"member": "Mo₃Si(110)", "note": "Any metal from the precursor by itself grows at this compound face's rates, though it would soon cover the face, so such growth may be false. The precursor's carbon has no sink in the model's main runs, so any that stays shuts the face, and limits the growth by assumption. A lack of deposition by the precursor alone, or a window's upper end, is therefore no sign that it's stable. In the other limit, if its carbon can also become graphite with no barrier, which may be too easy, the precursor alone first goes on depositing at 100 °C in rev-vdW-DF2. Only bare C atoms and chains become graphite, so any other fragments can jam the face, and delay that by over 100 K. Growth counts as self-limited at 275 to 300 °C in optB88-vdW, though it's unlimited at a lower temperature. Only thresholds tell the two apart, so it may still rise in step with the dose.", "rev-vdW-DF2": 0.0, "r²SCAN+rVV10": 0.0, "optB88-vdW": 0.0, "RPBE": 0.0}, {"member": "Mo₅Si₃(110)", "note": "Any metal from the precursor by itself grows at this compound face's rates, though it would soon cover the face, so such growth may be false. The precursor's carbon has no sink in the model's main runs, so any that stays shuts the face, and limits the growth by assumption. A lack of deposition by the precursor alone, or a window's upper end, is therefore no sign that it's stable. In the other limit, if its carbon can also become graphite with no barrier, which may be too easy, the precursor alone first goes on depositing at 200 °C in rev-vdW-DF2. Only bare C atoms and chains become graphite, so any other fragments can jam the face, and delay that by over 100 K. ", "rev-vdW-DF2": 0.0, "r²SCAN+rVV10": 0.0, "optB88-vdW": 0.0, "RPBE": 0.0}, {"member": "hexagonal MoSi₂(10-11)", "note": "Any metal from the precursor by itself grows at this compound face's rates, though it would soon cover the face, so such growth may be false. The precursor's carbon has no sink in the model's main runs, so any that stays shuts the face, and limits the growth by assumption. A lack of deposition by the precursor alone, or a window's upper end, is therefore no sign that it's stable. In the other limit, if its carbon can also become graphite with no barrier, which may be too easy, the precursor alone first goes on depositing at 50 °C in rev-vdW-DF2. Only bare C atoms and chains become graphite, so any other fragments can jam the face, and delay that by over 100 K. Near or below the simulated amounts of I* and N*, DFT's layers rebuild the face or react, so their saturation is unsure, and a real face may go on reacting.", "rev-vdW-DF2": 0.0, "r²SCAN+rVV10": 0.0, "optB88-vdW": 0.0, "RPBE": 0.0}, {"member": "tetragonal MoSi₂(110)", "note": "Any metal from the precursor by itself grows at this compound face's rates, though it would soon cover the face, so such growth may be false. The precursor's carbon has no sink in the model's main runs, so any that stays shuts the face, and limits the growth by assumption. A lack of deposition by the precursor alone, or a window's upper end, is therefore no sign that it's stable. In the other limit, if its carbon can also become graphite with no barrier, which may be too easy, the precursor alone first goes on depositing at 225 °C in rev-vdW-DF2. Only bare C atoms and chains become graphite, so any other fragments can jam the face, and delay that by over 100 K. Growth counts as self-limited at 400 to 650 °C in rev-vdW-DF2; 350 to 400 °C in r²SCAN+rVV10; 300 to 650 °C in optB88-vdW, though it's unlimited at a lower temperature. Only thresholds tell the two apart, so it may still rise in step with the dose.", "rev-vdW-DF2": 0.0, "r²SCAN+rVV10": 0.0, "optB88-vdW": 0.0, "RPBE": 0.0}, {"member": "tetragonal MoSi₂(112)", "note": "Any metal from the precursor by itself grows at this compound face's rates, though it would soon cover the face, so such growth may be false. The precursor's carbon has no sink in the model's main runs, so any that stays shuts the face, and limits the growth by assumption. A lack of deposition by the precursor alone, or a window's upper end, is therefore no sign that it's stable. In the other limit, if its carbon can also become graphite with no barrier, which may be too easy, the precursor alone first goes on depositing at 175 °C in rev-vdW-DF2. Only bare C atoms and chains become graphite, so any other fragments can jam the face, and delay that by over 100 K.", "rev-vdW-DF2": 0.0, "r²SCAN+rVV10": 0.0, "optB88-vdW": 0.0, "RPBE": 0.0}], "agreement": {"margin": 25.0, "all methods but RPBE": {"on_each_member's_sign": {"agree": 0, "disagree": 0, "too_close_to_tell": 5}, "on_each_pair's_order": {"agree": 0, "disagree": 0, "too_close_to_tell": 10}}, "all methods": {"on_each_member's_sign": {"agree": 0, "disagree": 0, "too_close_to_tell": 5}, "on_each_pair's_order": {"agree": 0, "disagree": 0, "too_close_to_tell": 10}}, "r²SCAN+rVV10 against rev-vdW-DF2": {"on_each_member's_sign": {"agree": 0, "disagree": 0, "too_close_to_tell": 5}, "on_each_pair's_order": {"agree": 0, "disagree": 0, "too_close_to_tell": 10}, "mean_difference": 0.0, "mean_absolute_difference_as_percent_of_the_mean_size": null, "mean_absolute_difference_in_changes_between_members_as_percent_of_their_mean_size": null}, "optB88-vdW against rev-vdW-DF2": {"on_each_member's_sign": {"agree": 0, "disagree": 0, "too_close_to_tell": 5}, "on_each_pair's_order": {"agree": 0, "disagree": 0, "too_close_to_tell": 10}, "mean_difference": 0.0, "mean_absolute_difference_as_percent_of_the_mean_size": null, "mean_absolute_difference_in_changes_between_members_as_percent_of_their_mean_size": null}, "RPBE against rev-vdW-DF2": {"on_each_member's_sign": {"agree": 0, "disagree": 0, "too_close_to_tell": 5}, "on_each_pair's_order": {"agree": 0, "disagree": 0, "too_close_to_tell": 10}, "mean_difference": 0.0, "mean_absolute_difference_as_percent_of_the_mean_size": null, "mean_absolute_difference_in_changes_between_members_as_percent_of_their_mean_size": null}}}]}